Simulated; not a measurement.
{"series": "Pairs of Sc on a site of Hf with a defect on a site of O in polar Hf0.5Zr0.5O2 with its cations ordered, at the charge 0", "what_changes": "the partner", "about": "These values are gathered from the members' own records, and the series may have further members that aren't given here. A pair of members is compared in the methods that have both. The methods disagree on it if two put it in opposite orders, each by more than any stated margin, and it's otherwise too close to tell if one is within that margin. Signs are counted likewise. A percentage is null where the mean size is within the margin. Agreement between methods doesn't show that they're right.", "quantities": [{"quantity": "the relaxation volume, in Å³", "methods_and_checks": ["Plane-wave PAW DFT, from supercells' stresses, with each method on its own lattice. Against measurements, and as a share of their mean size, HSE06 missed the volumes of 12 dopants in Si, Ge, GaAs and diamond by 20% on average, the pressure shifts of 16 levels in Si, Ge, GaAs and InP by 19%, and the traceless dipoles of 6 defects in Si and diamond by 26%, with every clear sign right. Most of those levels' shifts are largely the band's own. No other host was checked, and so no oxide or nitride."], "members": [{"member": "F on a site of O", "HSE06": 0.4, "DD-r²SCAN": 0.3, "r²SCAN": 0.4, "HSEsol": 0.2}, {"member": "N on a site of O", "HSE06": 4.2, "DD-r²SCAN": 4.3, "r²SCAN": 4.5}, {"member": "a vacancy of O", "HSE06": -0.6, "DD-r²SCAN": -0.4, "r²SCAN": -0.3}], "agreement": {"margin": 0.7, "all methods": {"on_each_member's_sign": {"agree": 1, "disagree": 0, "too_close_to_tell": 2}, "on_each_pair's_order": {"agree": 2, "disagree": 0, "too_close_to_tell": 1}}, "DD-r²SCAN against HSE06": {"on_each_member's_sign": {"agree": 1, "disagree": 0, "too_close_to_tell": 2}, "on_each_pair's_order": {"agree": 2, "disagree": 0, "too_close_to_tell": 1}, "mean_difference": 0.0667, "mean_absolute_difference_as_percent_of_the_mean_size": 7.7, "mean_absolute_difference_in_changes_between_members_as_percent_of_their_mean_size": 6.3}, "r²SCAN against HSE06": {"on_each_member's_sign": {"agree": 1, "disagree": 0, "too_close_to_tell": 2}, "on_each_pair's_order": {"agree": 2, "disagree": 0, "too_close_to_tell": 1}, "mean_difference": 0.2, "mean_absolute_difference_as_percent_of_the_mean_size": 11.5, "mean_absolute_difference_in_changes_between_members_as_percent_of_their_mean_size": 6.3}}}]}